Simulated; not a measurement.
{"film": "amorphous In–Zn oxide (In:Zn = 1:5)", "defect": "a doubly ionised oxygen vacancy", "series": "Oxygen vacancies in whole cells of amorphous In–Ga–Zn oxides, from film to film", "method": "Plane-wave PAW DFT in our DFT code, at the one k-point (¼, ¼, ¼) and at the film's own fixed lattice. r²SCAN found the structures, with the middle of a smooth cutoff at 330 eV in the searches and then at 540 eV. HSE06, DD-PBE0 and HISS are single points at those structures, at 510 eV. DD-PBE0 has 1/ε∞ = 0.253 of exact exchange, by the film's calculated ε∞, and HISS is a double range-separated hybrid. An even number of electrons was relaxed without spin, and then tested for a lower magnetic state in r²SCAN, but not in the hybrids. \"HSE06, relaxed\" has each structure converged again in HSE06. The search alone was at the k-point (½, ½, ½). A site is named by the metals about its O in the perfect film. A vacancy's site is the O's place that is left over when all O are matched to those by the least movement. The vacancy was relaxed at every O, and again with each near O halfway into it. Further starts came from a learned potential, which relaxed nine hard shakes at every O, and annealed the 16 lowest sites for 16 ps at up to 900 K. The neutral vacancy was relaxed at every O and about the lowest ionised forms, with metals drawn together, but had no anneal of its own, which may raise the level. A neutral form counts only if it keeps its electrons, though one that gives them to the conduction band may lie lower. A minimum or a hop wasn't kept if its atoms that move over 0.5 Å (16 or more, for a neutral form) form a chain across the cell, and so join their own images. A glass can relax for good when it's disturbed. So at low or limiting minima the defect was undone and the film relaxed, and any gain of over 0.05 eV was added back there, and at each minimum that is nearer to that film than to the first. That test can miss a gain, so a low site may still owe some of its depth to one. It can also find a gain that a form hadn't taken, which puts that form too high. A vacancy's O was put back in its own place and in other holes, 24 of them for the lowest sites. Hops between those minima were then tried in rounds, the likeliest to carry the flow first, by nudged elastic bands, and each saddle was converged and relaxed down both sides. It gets the lesser of their gains, and lies no lower than either. A converged elastic band also joins its own ends, at its top, and a low one that failed to was run longer, with twice the images. A band can step over a narrow saddle or a gain, or pass through a minimum or a hop that spans the cell, and so may join its ends too low. A minimum's chain across the cell was counted from the first film. But once the search had ended, up to two refused minima of charge +2 were tested further, if they lay over 0.05 eV under the lowest and had no chain as counted from a film that had relaxed for good. Each was kept if it stayed that low after more tests for a gain, and also after allowing for its change against plain vacancies in a cell four times as large. A gain that those tests found was also added back at any kept minimum that is nearer to its film than to every earlier one. The long-range barrier is the top of the lowest way that was found from a site to its own periodic image, over the cell's lowest site, without the zero-point energy. The diffusivity D is that of one defect in equilibrium on the whole periodic network, as the mean of three axes. The search aims at the lowest way in any direction, so D is often that of one channel, which repeats from cell to cell. Rates are from harmonic transition-state theory with quantum modes and no thermal expansion, times Skodje and Truhlar's tunnelling factor for a parabolic barrier. A prefactor is one saddle's rate divided by exp(−barrier/kT), so it includes the zero-point energy, which the barrier leaves out. Every method's rate has r²SCAN's prefactor, in which any other mode within 15 cm⁻¹ of zero counts as 15. The modes are the whole cell's, at the search's settings. A site's share of the time includes its vibrations' free energy, and a rate from the lowest site counts only for that site's share. Only the sites and saddles that matter most were converged at 540 eV, and have their own hybrids and modes. The rest keep the search's energies, moved as those moved on average, though a hybrid can reorder them by a few tenths of an eV. A linear fit of ours, of the hybrids' energies to interatomic distances, then picked any further minima of charge +2 that a hybrid might put under the lowest, and up to three of those were converged too. One was passed over if it lay in another relaxed film, or if its own or a neighbour's undoing showed a gain in r²SCAN, or by that fit one of over half its depth in a hybrid. No value is the fit's. It also picked saddles to converge, where their assumed heights made a hybrid's way across seem too low or too high. A step's free energy is never taken as lower than that of either end. Where unconverged minima more than halved D in that way, the weightiest were converged too. A missed hop would make D too low, and a missed deeper site too high. A real film also has rarer and deeper sites than one cell, and other defects that trap, so fewer defects should move more slowly there. A formation energy has the Fermi level at the same method's conduction edge, with the atoms at rest, counts O from ½O₂ and H from ½H₂, and has Kumagai and Oba's correction for a charge's images, as the mean over the cell's converged structures at that charge. The level is the Fermi level at which the lowest forms that were found at the two charges tie, wherever they lie in the cell. It's counted from that edge, so one in the gap is negative. D is the vacancy's, as the net flow of O that it carries, and not a tracer's. D at the edge is for the Fermi level at the conduction edge, if the ionised vacancy freely becomes the cell's lowest neutral one, which is assumed not to move. That one's hops would raise it, and a lower neutral form would lower it. It leaves out the charge +1, and the change in vibrations between those two. In, Ga and Zn count as bonded to O within 2.65, 2.35 and 2.5 Å, and to H within 2.45, 2.2 and 2.25. A bond to O is broken or made if it passes that by 0.15 Å on both sides.", "film's_making": "The film is modelled by 6 cubic, periodic and stoichiometric cells of 150 atoms, with no surface and no hydrogen of their own. A learned potential cooled each from a melt, at 30 K/ps from 1,900 to 700 K, at no pressure. Most compositions were cooled more slowly, but those like this one then tend to crystallise. 2 more of this film's cells were dropped for beginning to crystallise. r²SCAN relaxed the cells to zero pressure, though a cube keeps a shear stress of about 1 GPa, and aged them: it put a vacancy (neutral, and +2) or a proton at each O, or a hydride beside each metal atom, relaxed, undid that and relaxed again, and kept any form that was over 0.04 eV lower with no O–O or metal–metal bond. A wider search can still find lower ones. A sputtered or ALD film isn't made so, and its structure may differ.", "known_errors": "An ionised vacancy's change fills much of so small a cell, so one cell's figures are rough. In six cells of different compositions, r²SCAN's search went on with more starts at every O, about 65% more hops and a longer anneal at 1,000 K. That found a lower way across in three, by 0.10 to 0.32 eV, and moved the barrier by 0.13 eV (root mean square; 9%) and D at 300 °C by 0.9 of a decade. In 12 cells the lowest site and the two weightiest saddles were converged again in a cell eight times as large, in r²SCAN at the lower cutoff and with no new search. The heights of 19 saddles moved by 0.27 eV (root mean square; 19% of the mean barrier), and by up to 0.8, while 5 didn't converge. None of those cells was of lowered density. A minimum that is nearer to several relaxed films than to the first takes the greatest of their gains, which may be too much. At the search's own sites every method takes r²SCAN's gain, which the lowest has in about a third of the cells. Some of a site's depth in a hybrid may be a gain of the film's that r²SCAN lacks. The remaining tests were of single hops in such films. At the full cutoff and with opposite finite differences, 12 hops' r²SCAN prefactors moved by 0.08 of a decade (root mean square; 20%), but the harmonic approximation itself wasn't tested. At the same structures, 31 r²SCAN barriers differed in VASP by 0.05 eV (root mean square; 6%). Against the RPA at the same structures, 36 barriers of defects with H were on average 12% lower in r²SCAN, and 7 to 8% in HSE06 and DD-PBE0, while HISS's scattered by 12%. For 24 of bare vacancies, the root mean square difference was 5% in HSE06 and DD-PBE0, 10% in r²SCAN and 14% in HISS.", "lab_check": "We found no measured barrier or rate that is known to be this defect's, so these values are unchecked. Models of films' anneals and transistors' drift that were built on like calculations have missed their tests against measurements.", "cell": {"name": "cell 1", "atoms": "In12 Zn60 O78", "side_Å": 12.31, "film's_density_g/cm³": 5.92, "defects_per_cm³": "5e+20"}, "search": "594 relaxations and 630 tried hops gave 500 minima and 286 saddles that were kept. Of those, 7 sites and 11 tops were converged at 540 eV and kept, which in r²SCAN at 300 °C have 97% of the defect's time and 53% of the resistance. The main ones are given.", "lowest_sites": [{"site": "O 77 (In2Zn3)", "film's_change": {"furthest_move": "O by 2.14 Å", "move_over_0.5_Å": "12 O, 5 Zn and 1 In", "bonds_broken": "1 In–O and 9 Zn–O", "bonds_made": "3 In–O and 9 Zn–O"}, "over_the_lowest_eV": {"r²SCAN": 0.0, "HSE06": 0.0, "DD-PBE0": 0.0, "HISS": 0.0, "HSE06, relaxed": 0.0}, "share_of_the_defect's_time_in_r²SCAN": {"100 °C": "96%", "400 °C": "68%"}, "notes": ["Here or in a minimum beside it the film itself has relaxed for good, for which 0.20 eV, from the search, was added to every method's energy."]}, {"site": "O 121 (InZn3)", "film's_change": {"furthest_move": "Zn by 1.39 Å", "move_over_0.5_Å": "3 Zn and 4 O", "bonds_broken": "1 In–O and 5 Zn–O", "bonds_made": "2 In–O and 3 Zn–O"}, "over_the_lowest_eV": {"r²SCAN": 0.14, "HSE06": 0.12, "DD-PBE0": 0.12, "HISS": 0.12, "HSE06, relaxed": 0.12}, "share_of_the_defect's_time_in_r²SCAN": {"100 °C": "0%", "400 °C": "1%"}}], "lowest_way_across_in_r²SCAN": {"steps": 17, "sites": "O 112 (In2Zn2), O 77 (In2Zn3), O 118 (InZn3), O 122 (Zn4), O 112 (In2Zn2)"}, "limiting_steps": [{"step": "the film rearranges about the defect", "top": "a saddle", "sites": ["Zn4", "In2Zn2"], "O_moves_Å": 1.31, "film's_change": {"furthest_move": "O by 1.31 Å", "move_over_0.5_Å": "1 O and 1 Zn", "bonds_broken": "1 In–O", "bonds_made": "1 Zn–O"}, "moving_O's_metals": "Zn at 1.88 Å (4 O), Zn at 1.96 Å (4 O), In at 2.13 Å (5 O)", "atoms_within_3.5_Å_of_the_moving_O_xyz": "O 0.00 0.00 0.00; Zn 1.33 0.37 -1.28; Zn -1.24 -1.46 0.45; In -1.30 1.48 0.82; O -2.34 -0.27 1.44; Zn 1.74 0.36 2.18; O 0.39 1.70 2.23; O 0.19 0.28 -2.96; O -1.99 -1.72 -1.58; O 2.00 2.30 -0.86; In -1.90 0.13 -2.60; Zn 1.33 2.94 0.84; O -0.45 3.32 0.14; O -0.75 -3.31 0.42", "imaginary_wavenumber_cm⁻¹": 99, "over_the_lowest_site_eV": {"r²SCAN": 1.07, "HSE06": 1.15, "DD-PBE0": 1.15, "HISS": 1.37, "HSE06, relaxed": 1.14}, "prefactor_from_r²SCAN's_lowest_site_THz": {"100 °C": 63.0, "200 °C": 52.0, "300 °C": 47.0, "400 °C": 44.0}, "share_of_the_network's_resistance_in_r²SCAN": {"100 °C": "24%", "400 °C": "2%"}, "sets_the_barrier_in": ["r²SCAN", "HSE06", "DD-PBE0", "HSE06, relaxed"]}, {"step": "O moves into the vacancy", "top": "a saddle", "sites": ["InZn3", "In2Zn3"], "O_moves_Å": 2.09, "film's_change": {"furthest_move": "O by 2.09 Å", "move_over_0.5_Å": "3 O", "bonds_broken": "3 Zn–O", "bonds_made": "1 In–O and 2 Zn–O"}, "moving_O's_metals": "Zn at 1.86 Å (4 O), Zn at 1.89 Å (4 O), Zn at 1.99 Å (5 O)", "atoms_within_3.5_Å_of_the_moving_O_xyz": "O 0.00 0.00 0.00; Zn -0.61 1.73 -0.32; Zn 1.26 -1.00 0.98; Zn -1.02 -0.76 -1.53; O -2.33 0.80 -1.00; O 2.02 -1.71 -0.68; O 0.41 -0.03 -2.91; In 2.33 0.01 -1.91; O -0.85 -2.77 -0.84; O -1.02 2.40 1.56; In -1.59 -2.50 1.05; O 0.35 -2.38 2.12; O -2.19 -0.66 2.33; O 2.54 -0.01 2.09; In -3.31 0.07 0.62; O 2.85 1.79 -0.79", "imaginary_wavenumber_cm⁻¹": 95, "over_the_lowest_site_eV": {"r²SCAN": 1.27, "HSE06": 1.43, "DD-PBE0": 1.44, "HISS": 1.81, "HSE06, relaxed": 1.43}, "prefactor_from_r²SCAN's_lowest_site_THz": {"100 °C": 2300.0, "200 °C": 1600.0, "300 °C": 1300.0, "400 °C": 1100.0}, "share_of_the_network's_resistance_in_r²SCAN": {"100 °C": "4%", "400 °C": "20%"}}, {"step": "O moves into the vacancy", "top": "a saddle", "sites": ["InZn3", "Zn4"], "O_moves_Å": 1.84, "film's_change": {"furthest_move": "O by 1.84 Å", "move_over_0.5_Å": "4 O and 4 Zn", "bonds_broken": "6 Zn–O", "bonds_made": "4 Zn–O"}, "moving_O's_metals": "Zn at 1.95 Å (4 O), Zn at 2.03 Å (4 O), In at 2.08 Å (5 O)", "atoms_within_3.5_Å_of_the_moving_O_xyz": "O 0.00 0.00 0.00; Zn 0.83 1.72 -0.40; Zn -1.18 0.30 -1.62; In -0.31 -0.89 1.86; O 0.53 1.27 -2.30; O -1.97 -1.52 -1.42; Zn -0.35 -2.57 -1.49; O -0.85 0.95 2.73; Zn 2.57 -1.61 -0.44; O 0.07 -2.86 1.15; Zn -1.39 2.38 1.59; O 0.13 3.17 0.64; O 2.81 -1.09 1.33; Zn 3.03 0.86 1.16; Zn -2.77 -2.01 0.40; O 2.82 1.89 -0.59; Zn 2.43 0.57 -2.42", "imaginary_wavenumber_cm⁻¹": 49, "over_the_lowest_site_eV": {"r²SCAN": 1.34, "HSE06": 1.52, "DD-PBE0": 1.53, "HISS": 1.84, "HSE06, relaxed": 1.52}, "prefactor_from_r²SCAN's_lowest_site_THz": {"100 °C": 2100.0, "200 °C": 1500.0, "300 °C": 1300.0, "400 °C": 1200.0}, "share_of_the_network's_resistance_in_r²SCAN": {"100 °C": "1%", "400 °C": "13%"}}, {"step": "one O shifts, by under 1.5 Å", "top": "a saddle", "sites": ["InZn3"], "O_moves_Å": 1.3, "film's_change": {"furthest_move": "O by 1.30 Å", "move_over_0.5_Å": "1 O", "bonds_broken": "1 In–O", "bonds_made": "2 In–O"}, "moving_O's_metals": "Zn at 1.88 Å (4 O), Zn at 1.89 Å (4 O), Zn at 1.94 Å (4 O)", "atoms_within_3.5_Å_of_the_moving_O_xyz": "O 0.00 0.00 0.00; Zn -0.74 1.73 -0.11; Zn 1.22 -0.97 1.06; Zn -1.11 -0.55 -1.49; O -2.45 0.79 -0.78; O 1.91 -1.80 -0.59; O 0.38 -0.07 -2.84; In 2.27 -0.07 -1.81; O -1.04 2.48 1.70; O 0.34 -2.35 2.22; In -1.55 -2.62 1.14; O 2.41 0.04 2.24; O -2.21 -0.64 2.47; O -0.64 2.77 -1.94", "imaginary_wavenumber_cm⁻¹": 102, "over_the_lowest_site_eV": {"r²SCAN": 1.0, "HSE06": 1.14, "DD-PBE0": 1.15, "HISS": 1.37, "HSE06, relaxed": 1.13}, "prefactor_from_r²SCAN's_lowest_site_THz": {"100 °C": 41.0, "200 °C": 32.0, "300 °C": 28.0, "400 °C": 26.0}, "share_of_the_network's_resistance_in_r²SCAN": {"100 °C": "2%", "400 °C": "4%"}, "sets_the_barrier_in": ["HISS"]}], "long-range_barrier_eV": {"r²SCAN": 1.07, "HSE06": 1.15, "DD-PBE0": 1.16, "HISS": 1.37, "HSE06, relaxed": 1.14}, "its_range_across_methods": {"eV": 0.31, "percent_of_their_mean": 26}, "that_barrier_plus_the_lowest_site's_formation_energy_eV": {"r²SCAN": 2.72, "HSE06": 2.96, "DD-PBE0": 3.62, "HISS": 4.02, "HSE06, relaxed": 3.0}, "plainly_relaxed_vacancies_over_the_lowest_site_in_r²SCAN_eV": {"least": 0.2, "median": 1.44}, "level_(+2/0)_between_the_lowest_forms,_from_the_conduction_edge_eV": {"r²SCAN": 0.4, "HSE06": 0.17, "DD-PBE0": -0.14, "HISS": -0.08, "HSE06, relaxed": 0.15}, "diffusivity": {"100 °C": {"log10_of_D_in_cm²/s": {"r²SCAN": -14.7, "HSE06": -16.2, "DD-PBE0": -16.3, "HISS": -19.4, "HSE06, relaxed": -16.1}, "range_in_decades": 4.6, "log10_of_D_at_the_edge": {"r²SCAN": -14.7, "HSE06": -16.2, "DD-PBE0": -20.1, "HISS": -21.5, "HSE06, relaxed": -16.1}}, "200 °C": {"log10_of_D_in_cm²/s": {"r²SCAN": -11.7, "HSE06": -12.9, "DD-PBE0": -13.0, "HISS": -15.5, "HSE06, relaxed": -12.9}, "range_in_decades": 3.8, "log10_of_D_at_the_edge": {"r²SCAN": -11.7, "HSE06": -12.9, "DD-PBE0": -16.0, "HISS": -17.2, "HSE06, relaxed": -12.9}}, "300 °C": {"log10_of_D_in_cm²/s": {"r²SCAN": -9.8, "HSE06": -10.8, "DD-PBE0": -10.8, "HISS": -12.9, "HSE06, relaxed": -10.7}, "range_in_decades": 3.2, "log10_of_D_at_the_edge": {"r²SCAN": -9.8, "HSE06": -10.8, "HSE06, relaxed": -10.7}}, "400 °C": {"log10_of_D_in_cm²/s": {"r²SCAN": -8.4, "HSE06": -9.2, "DD-PBE0": -9.3, "HISS": -11.1, "HSE06, relaxed": -9.2}, "range_in_decades": 2.7, "log10_of_D_at_the_edge": {"r²SCAN": -8.4, "HSE06": -9.2, "DD-PBE0": -11.3, "HISS": -12.3, "HSE06, relaxed": -9.2}}}, "Arrhenius_fit_of_D": {"activation_energy_eV": {"r²SCAN": 1.06, "HSE06": 1.15, "DD-PBE0": 1.16, "HISS": 1.37, "HSE06, relaxed": 1.15}, "log10_of_D0_in_cm²/s": {"r²SCAN": -0.4, "HSE06": -0.6, "DD-PBE0": -0.6, "HISS": -0.9, "HSE06, relaxed": -0.6}}, "notes": ["The defect was undone at 76 minima of charge +2, and gains of up to 0.37 eV were added back at 80 of all 500. Without that, r²SCAN's barrier in the search would be 1.28 eV and not 1.08.", "In the search's r²SCAN a refused minimum lay 0.14 eV (13% of the long-range barrier) under the lowest site, in a film that had relaxed for good, with the gain that was then known added back. It wasn't kept, as after further tests for a gain it lay 0.14 eV under, and then rose by 0.10 in a cell four times as large.", "In the search's r²SCAN a refused minimum lay 0.12 eV (12% of the long-range barrier) under the lowest site, in a film that had relaxed for good, with the gain that was then known added back. It wasn't kept, as its own or a neighbouring minimum's test found a still lower film, though it may not have taken all that gain.", "After those tests another refused minimum of that sort lay 0.26 eV (24% of the long-range barrier) under the lowest that is kept, in the search's r²SCAN. It didn't have the full tests, which most such minima fail."], "run_times": ["rough r²SCAN relaxations of a search, in our DFT code, 243 runs (150 atoms): 7 to 30 s each on one H200.", "rough r²SCAN searches for saddles, from guesses or nudged elastic bands, with their descents, in our DFT code, 200 runs (149 atoms): 16 to 134 s each on one H200.", "rough r²SCAN searches for saddles, from guesses or nudged elastic bands, with their descents, in our DFT code, 10 runs (149 atoms): 38 to 68 s each on one H100.", "rough r²SCAN relaxations of a search, in our DFT code, 7 runs (150 atoms): 9 to 19 s each on one H100.", "rough r²SCAN nudged elastic bands with twice the images, and their saddles and descents, in our DFT code (149 atoms): 38 s on one H200.", "rough r²SCAN relaxations of a search, in our DFT code, 39 runs (150 atoms): 79 to 951 s each on 4 vCPUs (AMD EPYC, Intel Xeon).", "rough r²SCAN relaxations of a search, in our DFT code, 63 runs (150 atoms): 37 to 761 s each on 8 vCPUs (AMD EPYC, Intel Xeon).", "rough r²SCAN relaxations in a cell four times as large, in our DFT code, 6 runs (599 to 600 atoms): 110 to 279 s each on 16 vCPUs (AMD EPYC, Intel Xeon).", "r²SCAN relaxation and single point, in our DFT code, 8 runs (149 atoms): 10 to 18 s each on one H200.", "single points in HSE06, DD-PBE0, HISS, with the search for lower states, in our DFT code, 17 runs (149 atoms): 32 to 36 s each on one H200.", "HSE06 relaxation and single point, in our DFT code, 8 runs (149 atoms): 17 to 19 s each on one H200.", "the whole cell's rough r²SCAN force constants, by finite differences, in our DFT code, 16 runs (149 atoms): 89 to 120 s each on one H200.", "r²SCAN saddle search and single point, in our DFT code, 9 runs (149 atoms): 11 to 17 s each on one H200.", "HSE06 saddle search and single point, in our DFT code, 9 runs (149 atoms): 20 to 24 s each on one H200.", "the molecule O₂ in each method, in our DFT code (2 atoms): 44 s on one H200.", "r²SCAN saddle search and single point, in our DFT code (149 atoms): 182 s on 8 vCPUs (AMD EPYC).", "single points in HSE06, DD-PBE0, HISS, with the search for lower states, in our DFT code (149 atoms): 46 s on one H100.", "HSE06 saddle search and single point, in our DFT code (149 atoms): 26 s on one H100.", "the whole cell's rough r²SCAN force constants, by finite differences, in our DFT code (149 atoms): 106 s on one H100."]}